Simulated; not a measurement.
{"series": "Adsorption of AcOH on NHx-ended silicon nitride", "what_changes": "its form and face", "about": "These values are gathered from the members' own records, and the series may have further members that aren't given here. A pair of members is compared in the methods that have both. The methods disagree on it if two put it in opposite orders, each by more than any stated margin, and it's otherwise too close to tell if one is within that margin. Signs are counted likewise. A percentage is null where the mean size is within the margin. Agreement between methods doesn't show that they're right.", "quantities": [{"quantity": "adsorption energy, in eV", "methods_and_checks": ["Plane-wave PAW DFT, with one adsorbate in a periodic slab's cell. A learned potential proposed the poses, r²SCAN+rVV10 relaxed the best, and the other functionals took its lowest structure, which they relaxed again on metals and left as it was elsewhere, so another form may be lower in them. Each value is for the lowest structure found in which the adsorbate stays whole, counted from the clean slab and the free adsorbate, and is negative for binding. A member that reacted in every start, or in effect in its lowest structure, is missing. Reactions weren't searched for and no barrier was calculated, so a member with no remark on a lower product may be only metastable too. Members can also differ in their cell, as each one's coverage shows, and unlike surfaces in their slab's thickness and in how fully they're ended."], "members": [{"member": "β-Si₃N₄(0001) with 6.0 NH₂ and 6.0 NH per nm²", "note": "0.7 per nm²; hydrogen-bonded; its class is unchecked against measurements", "r²SCAN+rVV10": -0.76, "rev-vdW-DF2": -0.69, "RPBE-D3": -0.72, "HSE06-D3": -0.74, "ωB97M-V": -0.67}, {"member": "β-Si₃N₄(10-10) with 4.5 NH₂ and 4.5 NH per nm²", "note": "0.8 per nm²; hydrogen-bonded; its class is unchecked against measurements", "r²SCAN+rVV10": -0.98, "rev-vdW-DF2": -0.91, "RPBE-D3": -0.88, "HSE06-D3": -1.01, "ωB97M-V": -0.91}, {"member": "amorphous Si₃N₄ with 4.3 NH₂ and 4.3 NH per nm²", "note": "0.9 per nm²; hydrogen-bonded; counted from a metastable form of the clean slab; its class is unchecked against measurements", "r²SCAN+rVV10": -1.02, "rev-vdW-DF2": -0.94, "RPBE-D3": -0.94, "HSE06-D3": -1.05, "ωB97M-V": -0.95}], "agreement": {"margin": 0.05, "all methods": {"on_each_member's_sign": {"agree": 3, "disagree": 0}, "on_each_pair's_order": {"agree": 2, "disagree": 0, "too_close_to_tell": 1}}, "rev-vdW-DF2 against r²SCAN+rVV10": {"on_each_member's_sign": {"agree": 3, "disagree": 0}, "on_each_pair's_order": {"agree": 2, "disagree": 0, "too_close_to_tell": 1}, "mean_difference": 0.0733, "mean_absolute_difference_as_percent_of_the_mean_size": 8.0, "mean_absolute_difference_in_changes_between_members_as_percent_of_their_mean_size": 3.8}, "RPBE-D3 against r²SCAN+rVV10": {"on_each_member's_sign": {"agree": 3, "disagree": 0}, "on_each_pair's_order": {"agree": 2, "disagree": 0, "too_close_to_tell": 1}, "mean_difference": 0.0733, "mean_absolute_difference_as_percent_of_the_mean_size": 8.0, "mean_absolute_difference_in_changes_between_members_as_percent_of_their_mean_size": 23.1}, "HSE06-D3 against r²SCAN+rVV10": {"on_each_member's_sign": {"agree": 3, "disagree": 0}, "on_each_pair's_order": {"agree": 2, "disagree": 0, "too_close_to_tell": 1}, "mean_difference": -0.0133, "mean_absolute_difference_as_percent_of_the_mean_size": 2.9, "mean_absolute_difference_in_changes_between_members_as_percent_of_their_mean_size": 19.2}, "ωB97M-V against r²SCAN+rVV10": {"on_each_member's_sign": {"agree": 3, "disagree": 0}, "on_each_pair's_order": {"agree": 2, "disagree": 0, "too_close_to_tell": 1}, "mean_difference": 0.0767, "mean_absolute_difference_as_percent_of_the_mean_size": 8.3, "mean_absolute_difference_in_changes_between_members_as_percent_of_their_mean_size": 7.7}}}]}